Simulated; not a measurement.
{"material": "P6₃/mmc RhTe(10-10) on P4₂/mnm Bi₂MgO₆(110)", "family": "metals on semiconductors and insulators", "design": {"substrate": "Bi2MgO6", "film": "RhTe", "fit": 1}, "method": "One abrupt interface between two stoichiometric slabs in vacuum, at 0 K, with the film strained to the substrate. Indices are on the axes of each space group's standard setting. Each crystal was relaxed beforehand in r²SCAN+rVV10 in VASP. The learned potential PET-MAD ranked its faces and endings, and with D3 chose the arrangement, and but for magnetic metals and some other magnets set the film's thinning and inner displacements and each slab's far face, which DFT holds as they are. r²SCAN+rVV10 in our DFT code (PAW, 480 eV, dipole correction) relaxed up to 6 Å on each side of the interface, and the same atoms of each slab alone, for up to three pairs of endings. The values are those of the pair with the highest work of separation less the cost of its two cuts, which is the potential's less what the bare slabs gain in DFT. Band edges are those of the unstrained bulk crystals in HSE06, plus any spin–orbit shift from r²SCAN in VASP, lined up by the atoms' potentials in each slab's middle, and followed to the interface along any field there.", "check_against_measurements": {"summary": "The barriers were compared with published measurements on 249 pairs, whatever face was measured and with a pair's two barriers related by its measured gap, and were 0.45 eV off for electrons and 0.53 for holes (root mean square), with the largest misses on wide gaps. Their differences between two substrates under one metal beat predicting none, though for electrons only narrowly without the gaps of over 5 eV, but those between two metals on one substrate didn't: they were 0.44 eV off against 0.38, though 70% of those measured at 0.2 eV or more had the right sign. The works were compared with those of 62 pairs, mostly from liquid drops on ceramics or glass and then raised by 28% (the median by which the solid metals' calculated surface energies exceed their liquids' measured surface tensions), and were 0.76 J/m² too high on average, most of all on nitrides, SiC and diamond, and their differences were worse than predicting none (1.04 against 0.54 J/m²). The dipole is unchecked. Where two metals' barriers were calculated to differ by 0.65 eV or more, the measured difference was typically a third of that, so a ranking of metals is the calculation's, and may not hold in real contacts. The 25 electron barriers that were calculated at 0.6 eV or less, with 1.5 eV or more for holes, were 0.5 eV too low on average. About a fifth of the library was added after this comparison: most of its magnets, ordered alloys and semimetals, every crystal of over 24 atoms, and those with Pr, Nd or a noble gas. Eleven electron barriers with those metals, seven of them Cr's, were then 0.77 eV off, or 0.43 without Cr on BN, which was 2.2 eV too low. Three more were stopped unfinished.", "properties": {"electron barrier": {"bar": "missed, with an error in a change of substrate of 0.63 eV, against a bar of 0.40 and 1.31 for predicting no change", "least_change_taken_as_resolved": "0.65 eV"}, "hole barrier": {"bar": "missed, with an error in a change of substrate of 0.80 eV, against a bar of 0.40 and 1.71 for predicting no change", "least_change_taken_as_resolved": "0.8 eV"}}, "failed": {"a barrier's change between two metals on one substrate": "an error of 0.44 eV, against a bar of 0.40 and 0.38 for predicting no change", "work of separation": "an error in a change of 1.04 J/m², against a bar of 0.45 and 0.54 for predicting no change"}}, "known_limit": "Against measurements of liquid metals on crystals with a gap, this method's works of separation did worse than predicting no change. They are those of ideal, clean faces, and can be many times the measured ones, above all on diamond, SiC and nitrides.", "warnings": ["Spin–orbit coupling may close or invert Bi₂MgO₆'s gap, which these edges don't allow for, so they may be out by a few tenths of an eV.", "Nothing tests how far the two crystals would react in time, or whether this interface could be grown. Other faces, endings or oxygen contents can give very different values."], "caution": "Some of these results are doubtful; see the notes after them.", "substrate": {"formula": "Bi2MgO6", "space_group": "P4_2/mnm", "lattice_lengths_A": [4.826, 4.826, 9.764], "face": "(110)", "cells_in_the_ending": 1, "outer_planes_before_relaxing": "O₃, Bi₄Mg₂O₆ at 1.4 Å, O₃ at 2.7 Å", "on_the_relaxed_bare_face": "each element's outermost atom lies at a depth of 0.0 Å for O, 1.3 Å for Bi and 1.3 Å for Mg", "hse06_gap_eV": 1.07, "r2scan_rvv10_gap_without_spin_orbit_coupling_eV": 0.1, "spin_orbit_coupling_included": true, "bare_ionisation_energy_eV": 8.81, "bare_electron_affinity_eV": 7.74}, "film": {"formula": "RhTe", "space_group": "P6_3/mmc", "lattice_lengths_A": [4.006, 4.006, 5.693], "face": "(10-10)", "cells_in_the_ending": 1, "outer_planes_before_relaxing": "Te, Rh₂ at 1.2 Å, Te at 2.3 Å", "on_the_relaxed_bare_face": "each element's outermost atom lies at a depth of 0.0 Å for Te and 1.2 Å for Rh", "note": "The lattice lengths are the unstrained crystal's, and the bare levels the strained film's.", "bare_work_function_eV": 4.78}, "fit": "3 cells of RhTe(10-10) on 1 of Bi₂MgO₆(110), with [1-21-3] along [1-10], in 66.6 Å² and 174 atoms; the film is strained by −0.6% and −2.0% in the plane and +1.6% along its normal", "values": {"electron_barrier_eV": -0.79, "hole_barrier_eV": 1.86, "work_of_separation_J_per_m2": 1.35, "shortest_distance_across_A": 1.93, "interface_dipole_eV": -2.17}, "standard_errors": {"electron_barrier_eV": 0.79, "hole_barrier_eV": 0.79, "interface_dipole_eV": 0.79}, "definitions": {"electron_barrier_eV": "The substrate's conduction edge less the Fermi level.", "hole_barrier_eV": "The Fermi level less the substrate's valence edge.", "work_of_separation_J_per_m2": "The energy to part the interface into two relaxed slabs, with the film still strained.", "shortest_distance_across_A": "The shortest distance between an atom of the substrate and one of the film.", "interface_dipole_eV": "How far joining raises the film's levels against the substrate's, from where a common vacuum level puts them.", "standard_errors": "Rough allowances for tied endings, a field in a slab, charge in r²SCAN's bands or a semimetal's gap on the k-mesh. They aren't statistical, and leave out the method's own error."}, "search": ["the learned potential PET-MAD, with D3's dispersion, relaxed 32 placings, and has a work of separation of 1.32 J/m² for this one", "Bi₂MgO₆ ends, before relaxing and in one cell of its face, in O₃, Bi₄Mg₂O₆ at 1.4 Å, O₃ at 2.7 Å", "RhTe ends, before relaxing and in one cell of its face, in Te, Rh₂ at 1.2 Å, Te at 2.3 Å"], "other_endings": [], "bonding": "shortest distance across 1.93 Å (Te–O, the film's atom first); contacts within 1.17 times their covalent radii and 0.7 Å of both atoms' shortest: Te–O 3.0 per nm² at 1.93–2.03 Å, Rh–O 3.0 per nm² at 1.98–1.99 Å, Te–Bi 1.5 per nm² at 3.21 Å", "structure": {"cell_A": [[6.825, 0.0, 0.0], [0.0, 9.764, 0.0], [0.0, 0.0, 51.2]], "symbols": "O O O Bi Bi Bi Bi Mg Mg O O O O O O O O O O O O Bi Bi Bi Bi Mg Mg O O O O O O O O O O O O Bi Bi Bi Bi Mg Mg O O O O O O O O O O O O Bi Bi Bi Bi Mg Mg O O O O O O O O O O O O Bi Bi Bi Bi Mg Mg O O O O O O O O O O O O Bi Bi Bi Bi Mg Mg O O O O O O O O O O O O Bi Bi Bi Bi Mg Mg O O O O O O O O O Te Rh Rh Te Te Rh Rh Te Te Rh Rh Te Te Rh Rh Te Te Rh Rh Te Te Rh Rh Te Te Rh Rh Te Te Rh Rh Te Te Rh Rh Te Te Rh Rh Te Te Rh Rh Te Te Rh Rh Te", "substrate_atoms": 126, "positions_from_the_learned_potential_A": [[3.41, 0.0, 6.72], [3.39, 3.24, 6.83], [3.41, 6.52, 6.83], [0.01, 3.23, 8.26], [6.82, 6.54, 8.26], [3.41, 8.13, 8.01], [3.42, 1.64, 8.01], [6.82, 0.0, 8.28], [3.41, 4.88, 8.01], [5.52, 4.88, 7.9], [1.31, 4.89, 7.9], [5.57, 8.17, 8.0], [1.26, 1.6, 8.01], [1.26, 8.17, 8.01], [5.57, 1.6, 7.99], [3.41, 6.51, 9.46], [3.41, 3.24, 9.46], [3.42, 9.76, 9.41], [6.82, 9.76, 10.26], [6.82, 3.29, 10.28], [6.82, 6.48, 10.28], [3.41, 3.26, 11.56], [3.41, 6.51, 11.56], [6.82, 8.14, 11.63], [0.0, 1.62, 11.63], [3.41, 9.76, 11.52], [6.82, 4.88, 11.62], [2.06, 4.88, 11.58], [4.77, 4.88, 11.58], [2.09, 8.16, 11.56], [4.74, 1.6, 11.56], [4.74, 8.16, 11.57], [2.09, 1.6, 11.56], [0.0, 6.49, 12.89], [0.0, 3.27, 12.89], [0.0, 0.0, 12.93], [3.41, 0.0, 13.64], [3.41, 3.27, 13.68], [3.41, 6.49, 13.68], [0.0, 3.25, 14.99], [0.0, 6.51, 14.99], [3.41, 8.14, 14.99], [3.41, 1.63, 14.99], [0.0, 0.0, 14.99], [3.41, 4.88, 14.99], [5.47, 4.88, 14.99], [1.35, 4.88, 14.99], [5.51, 8.15, 14.99], [1.31, 1.61, 14.99], [1.31, 8.15, 14.99], [5.51, 1.61, 14.99], [3.41, 6.49, 16.3], [3.41, 3.27, 16.3], [3.41, 0.0, 16.34], [0.0, 0.0, 17.05], [0.0, 3.27, 17.09], [0.0, 6.49, 17.09], [3.41, 3.25, 18.4], [3.41, 6.51, 18.4], [0.0, 8.14, 18.4], [0.0, 1.63, 18.4], [3.41, 0.0, 18.4], [0.0, 4.88, 18.4], [2.06, 4.88, 18.4], [4.76, 4.88, 18.4], [2.1, 8.15, 18.4], [4.72, 1.61, 18.4], [4.72, 8.15, 18.4], [2.1, 1.61, 18.4], [0.0, 6.49, 19.71], [0.0, 3.27, 19.71], [0.0, 0.0, 19.75], [3.41, 0.0, 20.47], [3.41, 3.27, 20.5], [3.41, 6.49, 20.5], [0.0, 3.25, 21.82], [0.0, 6.51, 21.82], [3.41, 8.14, 21.82], [3.41, 1.63, 21.82], [0.0, 0.0, 21.82], [3.41, 4.88, 21.82], [5.47, 4.88, 21.82], [1.35, 4.88, 21.82], [5.51, 8.15, 21.82], [1.31, 1.61, 21.82], [1.31, 8.15, 21.82], [5.51, 1.61, 21.82], [3.41, 6.49, 23.13], [3.41, 3.27, 23.13], [3.41, 0.0, 23.17], [0.0, 0.0, 23.88], [0.0, 3.27, 23.92], [0.0, 6.49, 23.92], [3.43, 3.23, 25.2], [3.4, 6.51, 25.22], [0.0, 8.14, 25.15], [0.01, 1.65, 25.23], [3.41, 9.73, 25.26], [0.01, 4.86, 25.24], [2.07, 4.84, 25.28], [4.76, 4.87, 25.32], [2.1, 8.15, 25.21], [4.73, 1.59, 25.32], [4.74, 8.14, 25.27], [2.11, 1.6, 25.3], [0.06, 6.51, 26.5], [0.0, 3.25, 26.66], [0.04, 9.76, 26.53], [3.35, 9.57, 27.47], [3.42, 3.17, 27.34], [3.33, 6.5, 27.32], [6.79, 3.3, 28.79], [0.03, 6.63, 28.53], [3.44, 7.92, 28.9], [3.44, 1.51, 28.6], [0.01, 0.02, 28.47], [3.39, 4.83, 28.4], [5.36, 5.25, 28.92], [1.42, 5.15, 28.92], [5.59, 8.24, 28.69], [1.38, 1.52, 28.92], [1.23, 8.25, 29.02], [5.46, 1.44, 28.91], [2.84, 6.85, 31.36], [3.52, 3.38, 29.9], [3.35, 0.33, 30.58], [5.09, 0.17, 44.48], [5.13, 2.58, 43.2], [0.51, 1.0, 43.2], [2.82, 1.79, 42.2], [6.23, 1.8, 40.96], [6.23, 4.24, 39.83], [1.69, 2.61, 39.83], [1.68, 0.17, 38.62], [5.1, 0.17, 37.48], [5.11, 2.62, 36.27], [0.54, 0.97, 36.27], [2.87, 1.76, 35.09], [6.2, 1.77, 33.9], [3.87, 0.96, 32.75], [6.17, 9.01, 32.96], [1.53, 0.32, 31.51], [0.54, 3.42, 44.48], [0.58, 5.84, 43.2], [2.79, 4.26, 43.2], [5.09, 5.05, 42.2], [1.68, 5.05, 40.96], [1.68, 7.49, 39.83], [3.96, 5.87, 39.83], [3.96, 3.42, 38.62], [0.55, 3.42, 37.48], [0.52, 5.86, 36.29], [2.8, 4.22, 36.29], [5.02, 5.1, 35.11], [1.6, 5.03, 33.97], [6.16, 4.3, 32.85], [1.66, 2.59, 32.89], [3.88, 3.45, 31.78], [2.82, 6.68, 44.48], [2.86, 9.09, 43.2], [5.06, 7.51, 43.2], [0.54, 8.3, 42.2], [3.96, 8.31, 40.96], [3.96, 0.98, 39.83], [6.24, 9.12, 39.83], [6.23, 6.68, 38.62], [2.82, 6.68, 37.48], [2.82, 9.13, 36.32], [5.1, 7.53, 36.27], [0.58, 8.29, 35.12], [3.9, 8.38, 34.0], [1.67, 7.68, 32.7], [3.92, 5.93, 32.72], [6.24, 6.68, 31.66]], "relaxed_positions_A": [[3.41, 0.0, 6.72], [3.39, 3.24, 6.83], [3.41, 6.52, 6.83], [0.01, 3.23, 8.26], [6.82, 6.54, 8.26], [3.41, 8.13, 8.01], [3.42, 1.64, 8.01], [6.82, 0.0, 8.28], [3.41, 4.88, 8.01], [5.52, 4.88, 7.9], [1.31, 4.89, 7.9], [5.57, 8.17, 8.0], [1.26, 1.6, 8.01], [1.26, 8.17, 8.01], [5.57, 1.6, 7.99], [3.41, 6.51, 9.46], [3.41, 3.24, 9.46], [3.42, 9.76, 9.41], [6.82, 9.76, 10.26], [6.82, 3.29, 10.28], [6.82, 6.48, 10.28], [3.41, 3.26, 11.56], [3.41, 6.51, 11.56], [6.82, 8.14, 11.63], [0.0, 1.62, 11.63], [3.41, 9.76, 11.52], [6.82, 4.88, 11.62], [2.06, 4.88, 11.58], [4.77, 4.88, 11.58], [2.09, 8.16, 11.56], [4.74, 1.6, 11.56], [4.74, 8.16, 11.57], [2.09, 1.6, 11.56], [0.0, 6.49, 12.89], [0.0, 3.27, 12.89], [0.0, 0.0, 12.93], [3.41, 0.0, 13.64], [3.41, 3.27, 13.68], [3.41, 6.49, 13.68], [0.0, 3.25, 14.99], [0.0, 6.51, 14.99], [3.41, 8.14, 14.99], [3.41, 1.63, 14.99], [0.0, 0.0, 14.99], [3.41, 4.88, 14.99], [5.47, 4.88, 14.99], [1.35, 4.88, 14.99], [5.51, 8.15, 14.99], [1.31, 1.61, 14.99], [1.31, 8.15, 14.99], [5.51, 1.61, 14.99], [3.41, 6.49, 16.3], [3.41, 3.27, 16.3], [3.41, 0.0, 16.34], [0.0, 0.0, 17.05], [0.0, 3.27, 17.09], [0.0, 6.49, 17.09], [3.41, 3.25, 18.4], [3.41, 6.51, 18.4], [0.0, 8.14, 18.4], [0.0, 1.63, 18.4], [3.41, 0.0, 18.4], [0.0, 4.88, 18.4], [2.06, 4.88, 18.4], [4.76, 4.88, 18.4], [2.1, 8.15, 18.4], [4.72, 1.61, 18.4], [4.72, 8.15, 18.4], [2.1, 1.61, 18.4], [0.0, 6.49, 19.71], [0.0, 3.27, 19.71], [0.0, 0.0, 19.75], [3.41, 0.0, 20.47], [3.41, 3.27, 20.5], [3.41, 6.49, 20.5], [0.0, 3.25, 21.82], [0.0, 6.51, 21.82], [3.41, 8.14, 21.82], [3.41, 1.63, 21.82], [0.0, 0.0, 21.82], [3.41, 4.88, 21.82], [5.47, 4.88, 21.82], [1.35, 4.88, 21.82], [5.51, 8.15, 21.82], [1.31, 1.61, 21.82], [1.31, 8.15, 21.82], [5.51, 1.61, 21.82], [3.41, 6.49, 23.13], [3.41, 3.27, 23.13], [3.41, 0.0, 23.17], [0.0, 0.0, 23.88], [0.0, 3.27, 23.92], [0.0, 6.49, 23.92], [3.42, 3.24, 25.2], [3.39, 6.51, 25.23], [-0.01, 8.14, 25.16], [0.01, 1.65, 25.24], [3.41, 9.73, 25.28], [0.0, 4.86, 25.24], [2.07, 4.84, 25.26], [4.76, 4.87, 25.3], [2.09, 8.15, 25.2], [4.73, 1.59, 25.3], [4.73, 8.14, 25.26], [2.11, 1.6, 25.29], [0.06, 6.52, 26.5], [-0.01, 3.25, 26.65], [0.03, 9.76, 26.53], [3.34, 9.59, 27.46], [3.41, 3.19, 27.32], [3.3, 6.5, 27.32], [6.78, 3.3, 28.79], [0.0, 6.63, 28.54], [3.41, 7.94, 28.91], [3.4, 1.53, 28.59], [-0.02, 0.03, 28.48], [3.38, 4.84, 28.41], [5.36, 5.2, 28.88], [1.39, 5.14, 28.89], [5.56, 8.24, 28.63], [1.35, 1.52, 28.84], [1.21, 8.26, 29.03], [5.43, 1.46, 28.91], [2.87, 6.83, 31.3], [3.41, 3.37, 29.89], [3.3, 0.3, 30.51], [5.12, 0.16, 44.45], [5.16, 2.58, 43.18], [0.54, 1.0, 43.18], [2.85, 1.79, 42.18], [6.26, 1.79, 40.94], [6.26, 4.23, 39.81], [1.71, 2.6, 39.81], [1.71, 0.16, 38.6], [5.12, 0.16, 37.46], [5.14, 2.63, 36.25], [0.56, 0.96, 36.23], [2.89, 1.75, 35.1], [6.23, 1.77, 33.89], [3.88, 0.95, 32.81], [6.19, 9.0, 32.97], [1.56, 0.34, 31.54], [0.57, 3.41, 44.45], [0.61, 5.83, 43.18], [2.81, 4.25, 43.18], [5.12, 5.04, 42.18], [1.71, 5.04, 40.94], [1.71, 7.48, 39.81], [3.99, 5.86, 39.81], [3.98, 3.42, 38.6], [0.57, 3.42, 37.46], [0.54, 5.85, 36.28], [2.82, 4.18, 36.28], [5.05, 5.09, 35.09], [1.66, 5.04, 33.98], [6.25, 4.3, 32.9], [1.72, 2.63, 32.91], [3.94, 3.45, 31.75], [2.84, 6.67, 44.45], [2.88, 9.09, 43.18], [5.09, 7.5, 43.18], [0.57, 8.29, 42.18], [3.98, 8.3, 40.94], [3.98, 0.97, 39.81], [6.26, 9.11, 39.81], [6.26, 6.67, 38.6], [2.85, 6.67, 37.46], [2.85, 9.12, 36.33], [5.13, 7.52, 36.27], [0.63, 8.28, 35.09], [3.95, 8.36, 33.99], [1.77, 7.74, 32.69], [3.92, 5.94, 32.73], [6.3, 6.67, 31.71]], "largest_force_eV_per_A": 0.05}, "notes_on_the_results": {"warnings": ["The Fermi level has reached r²SCAN's own conduction band, whose carriers hold it back, so the barriers are less sure. The edges are read just behind the relaxed atoms.", "A negative barrier's size isn't reliable, since the edges were corrected after the charge had settled, and the k-mesh misses the band's extremum. It means that there is little or no barrier, and that the other is about the gap.", "The joined cell has rearranged, moving an atom of O in Bi₂MgO₆ by 1.5 Å, and another search could end elsewhere.", "The crystals have begun to react or mix, and the values include that. These atoms have lost at least half of their shortest bonds to their own crystal, and are bonded to the other: 1 O of Bi₂MgO₆ (from Mg to Rh)."]}, "run_times": ["structure search with the learned potential PET-MAD and D3 (174 atoms): 460 s on 16 vCPUs (AMD EPYC).", "r²SCAN+rVV10 potentials and edges of a bulk crystal in our DFT code (18 atoms): 6 s on 16 vCPUs (AMD EPYC).", "HSE06 band edges of a bulk crystal in our DFT code (18 atoms): 12 s on 16 vCPUs (AMD EPYC).", "r²SCAN+rVV10 relaxation of a slab in our DFT code, 3 runs (48 to 174 atoms): 119 to 1,233 s each on 16 vCPUs (AMD EPYC, Intel Xeon).", "r²SCAN+rVV10 single point of a slab in our DFT code (174 atoms): 364 s on 60 vCPUs (Intel Xeon).", "r²SCAN+rVV10 single point of a slab in our DFT code, 2 runs (48 to 126 atoms): 111 to 243 s each on 16 vCPUs (AMD EPYC, Intel Xeon)."]}